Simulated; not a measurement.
{"material": "Fm-3m PtIn₂(111) on F-43m GaP(111)B", "family": "metals on semiconductors and insulators", "design": {"substrate": "GaP", "film": "PtIn2", "fit": 1}, "method": "One abrupt interface between two stoichiometric slabs in vacuum, at 0 K, with the film strained to the substrate. Indices are on the axes of each space group's standard setting. Each crystal was relaxed beforehand in r²SCAN+rVV10 in VASP. The learned potential PET-MAD ranked its faces and endings, and with D3 chose the arrangement, and but for magnetic metals and some other magnets set the film's thinning and inner displacements and each slab's far face, which DFT holds as they are. r²SCAN+rVV10 in our DFT code (PAW, 480 eV, dipole correction) relaxed up to 6 Å on each side of the interface, and the same atoms of each slab alone, for up to three pairs of endings. The values are those of the pair with the highest work of separation less the cost of its two cuts, which is the potential's less what the bare slabs gain in DFT. Band edges are those of the unstrained bulk crystals in HSE06, plus any spin–orbit shift from r²SCAN in VASP, lined up by the atoms' potentials in each slab's middle, and followed to the interface along any field there.", "check_against_measurements": {"summary": "The barriers were compared with published measurements on 249 pairs, whatever face was measured and with a pair's two barriers related by its measured gap, and were 0.45 eV off for electrons and 0.53 for holes (root mean square), with the largest misses on wide gaps. Their differences between two substrates under one metal beat predicting none, though for electrons only narrowly without the gaps of over 5 eV, but those between two metals on one substrate didn't: they were 0.44 eV off against 0.38, though 70% of those measured at 0.2 eV or more had the right sign. The works were compared with those of 62 pairs, mostly from liquid drops on ceramics or glass and then raised by 28% (the median by which the solid metals' calculated surface energies exceed their liquids' measured surface tensions), and were 0.76 J/m² too high on average, most of all on nitrides, SiC and diamond, and their differences were worse than predicting none (1.04 against 0.54 J/m²). The dipole is unchecked. Where two metals' barriers were calculated to differ by 0.65 eV or more, the measured difference was typically a third of that, so a ranking of metals is the calculation's, and may not hold in real contacts. The 25 electron barriers that were calculated at 0.6 eV or less, with 1.5 eV or more for holes, were 0.5 eV too low on average. About a fifth of the library was added after this comparison: most of its magnets, ordered alloys and semimetals, every crystal of over 24 atoms, and those with Pr, Nd or a noble gas. Eleven electron barriers with those metals, seven of them Cr's, were then 0.77 eV off, or 0.43 without Cr on BN, which was 2.2 eV too low. Three more were stopped unfinished.", "properties": {"electron barrier": {"bar": "missed, with an error in a change of substrate of 0.63 eV, against a bar of 0.40 and 1.31 for predicting no change", "least_change_taken_as_resolved": "0.65 eV"}, "hole barrier": {"bar": "missed, with an error in a change of substrate of 0.80 eV, against a bar of 0.40 and 1.71 for predicting no change", "least_change_taken_as_resolved": "0.8 eV"}}, "failed": {"a barrier's change between two metals on one substrate": "an error of 0.44 eV, against a bar of 0.40 and 0.38 for predicting no change", "work of separation": "an error in a change of 1.04 J/m², against a bar of 0.45 and 0.54 for predicting no change"}}, "known_limit": "Against measurements of liquid metals on crystals with a gap, this method's works of separation did worse than predicting no change. They are those of ideal, clean faces, and can be many times the measured ones, above all on diamond, SiC and nitrides. Our DFT code often warns that a k-mesh, which is shifted off Γ, lacks the crystal's symmetry. For 107 bulk crystals with that warning, the HSE06 gaps were within 0.1 eV of VASP's. Its effect on the slabs is untested.", "warnings": ["Nothing tests how far the two crystals would react in time, or whether this interface could be grown. Other faces, endings or oxygen contents can give very different values."], "caution": "Some of these results are doubtful; see the notes after them.", "substrate": {"formula": "GaP", "space_group": "F-43m", "lattice_lengths_A": [5.434, 5.434, 5.434], "face": "(111)B", "cells_in_the_ending": 4, "outer_planes_before_relaxing": "Ga, P₄ at 2.4 Å", "on_the_relaxed_bare_face": "each element's outermost atom lies at a depth of 0.0 Å for Ga and 0.9 Å for P", "hse06_gap_eV": 2.21, "r2scan_rvv10_gap_without_spin_orbit_coupling_eV": 1.79, "spin_orbit_coupling_included": true, "bare_ionisation_energy_eV": 5.18, "bare_electron_affinity_eV": 2.97}, "film": {"formula": "PtIn2", "space_group": "Fm-3m", "lattice_lengths_A": [6.387, 6.387, 6.387], "face": "(111)", "cells_in_the_ending": 1, "outer_planes_before_relaxing": "In, Pt at 0.9 Å, In at 1.8 Å", "on_the_relaxed_bare_face": "each element's outermost atom lies at a depth of 0.0 Å for In and 1.0 Å for Pt", "note": "The lattice lengths are the unstrained crystal's, and the bare levels the strained film's.", "bare_work_function_eV": 4.25}, "fit": "3 cells of PtIn₂(111) on 4 of GaP(111)B, with [11-2] along [10-1], in 51.2 Å² and 100 atoms; the film is strained by −1.8% and −1.8% in the plane and +2.4% along its normal", "values": {"electron_barrier_eV": 1.6, "hole_barrier_eV": 0.61, "work_of_separation_J_per_m2": 1.48, "shortest_distance_across_A": 2.63, "interface_dipole_eV": -0.32}, "standard_errors": {}, "definitions": {"electron_barrier_eV": "The substrate's conduction edge less the Fermi level.", "hole_barrier_eV": "The Fermi level less the substrate's valence edge.", "work_of_separation_J_per_m2": "The energy to part the interface into two relaxed slabs, with the film still strained.", "shortest_distance_across_A": "The shortest distance between an atom of the substrate and one of the film.", "interface_dipole_eV": "How far joining raises the film's levels against the substrate's, from where a common vacuum level puts them."}, "search": ["the learned potential PET-MAD, with D3's dispersion, relaxed 32 placings of 2 pairs of endings, and has a work of separation of 1.55 J/m² for this one", "GaP(111)B is made neutral by a partly filled outer plane, and ends, before relaxing and in 4 cells of its face, in Ga, P₄ at 2.4 Å", "PtIn₂ ends, before relaxing and in one cell of its face, in In, Pt at 0.9 Å, In at 1.8 Å"], "other_endings": ["in the same DFT with GaP ending in P₃, Ga₄ at 0.8 Å, which ranks 0.43 J/m² behind: electron barrier 1.23 eV, hole barrier 0.99 eV, dipole −1.26 eV and work of separation 1.18 J/m², with a bare ionisation energy of 6.50 eV for GaP and Pt–P nearest across (its joined cell's furthest atom, of In, moved 0.43 Å; less sure, for states deep in a bare slab's gap)"], "bonding": "shortest distance across 2.63 Å (In–P, the film's atom first); contacts within 1.17 times their covalent radii and 0.7 Å of both atoms' shortest: In–P 5.9 per nm² at 2.63 Å, Pt–Ga 5.9 per nm² at 2.71 Å, In–Ga 7.8 per nm² at 2.73–2.88 Å", "structure": {"cell_A": [[7.685, 0.0, 0.0], [-3.843, 6.656, 0.0], [0.0, 0.0, 51.2]], "symbols": "Ga Ga Ga P P P P Ga Ga Ga Ga P P P P Ga Ga Ga Ga P P P P Ga Ga Ga Ga P P P P Ga Ga Ga Ga P P P P Ga Ga Ga Ga P P P P Ga Ga Ga Ga P P P P Ga Ga Ga Ga P P P P Ga In Pt In In Pt In In Pt In In Pt In In Pt In In Pt In In Pt In In Pt In In Pt In In Pt In In Pt In In Pt In", "substrate_atoms": 64, "positions_from_the_learned_potential_A": [[0.14, 4.36, 6.6], [1.92, 1.27, 6.6], [3.71, 4.36, 6.6], [4.05, 2.1, 6.7], [1.92, 5.79, 6.7], [-0.21, 2.1, 6.7], [-1.92, 5.55, 6.77], [1.92, 5.56, 9.09], [3.85, 2.22, 9.09], [-1.92, 5.55, 9.18], [-0.01, 2.22, 9.09], [5.77, 3.32, 9.92], [7.68, 0.01, 9.92], [1.92, 3.33, 9.91], [3.85, 0.01, 9.92], [-0.0, 0.0, 12.26], [-1.92, 3.33, 12.26], [3.84, 0.0, 12.26], [1.92, 3.33, 12.26], [0.0, 4.44, 13.05], [1.92, 1.11, 13.05], [3.84, 4.44, 13.05], [5.76, 1.11, 13.05], [1.92, 1.11, 15.4], [-0.0, 4.44, 15.4], [5.76, 1.11, 15.4], [3.84, 4.44, 15.4], [1.92, 5.55, 16.18], [3.84, 2.22, 16.18], [-1.92, 5.55, 16.18], [0.0, 2.22, 16.18], [3.84, 2.22, 18.54], [1.92, 5.55, 18.54], [-0.0, 2.22, 18.54], [-1.92, 5.55, 18.54], [-0.0, 0.0, 19.32], [-1.92, 3.33, 19.32], [3.84, 0.0, 19.32], [1.92, 3.33, 19.32], [-1.92, 3.33, 21.67], [-0.0, 0.0, 21.67], [1.92, 3.33, 21.67], [3.84, 0.0, 21.67], [1.92, 1.11, 22.46], [-0.0, 4.44, 22.46], [5.76, 1.11, 22.46], [3.84, 4.44, 22.46], [0.01, 4.46, 24.82], [1.9, 1.1, 24.82], [3.86, 4.42, 24.82], [5.76, 1.11, 24.8], [3.83, 2.18, 25.58], [1.95, 5.55, 25.58], [-0.03, 2.24, 25.58], [-1.92, 5.54, 25.62], [1.96, 5.58, 27.93], [3.85, 2.16, 27.93], [-1.92, 5.54, 27.98], [-0.06, 2.24, 27.93], [5.68, 3.32, 28.8], [0.04, 0.06, 28.8], [1.92, 3.33, 28.59], [0.03, 6.58, 28.8], [1.92, 3.32, 30.92], [5.76, 1.11, 44.6], [-0.64, 3.32, 43.7], [4.48, 3.33, 42.7], [-0.64, 3.33, 40.9], [4.48, 3.32, 39.93], [5.76, 1.11, 38.95], [4.48, 3.32, 37.14], [5.76, 1.1, 36.12], [-0.7, 3.32, 35.14], [5.76, 1.1, 33.26], [-0.39, 3.32, 32.3], [4.79, 3.33, 31.27], [1.92, 3.32, 44.6], [3.2, 5.54, 43.7], [0.64, 5.54, 42.7], [3.2, 5.54, 40.9], [0.64, 5.54, 39.93], [1.92, 3.32, 38.95], [0.64, 5.54, 37.14], [1.92, 3.32, 36.27], [3.23, 5.59, 35.14], [1.92, 3.33, 33.67], [3.08, 5.33, 32.3], [0.48, 5.81, 31.27], [-1.92, 5.54, 44.6], [3.2, 1.11, 43.7], [0.64, 1.11, 42.7], [3.2, 1.11, 40.9], [0.64, 1.11, 39.93], [-1.93, 5.54, 38.95], [0.64, 1.11, 37.14], [-1.92, 5.54, 36.12], [3.23, 1.06, 35.14], [-1.92, 5.54, 33.26], [3.08, 1.32, 32.3], [0.49, 0.83, 31.27]], "relaxed_positions_A": [[0.14, 4.36, 6.6], [1.92, 1.27, 6.6], [3.71, 4.36, 6.6], [4.05, 2.1, 6.7], [1.92, 5.79, 6.7], [-0.21, 2.1, 6.7], [-1.92, 5.55, 6.77], [1.92, 5.56, 9.09], [3.85, 2.22, 9.09], [-1.92, 5.55, 9.18], [-0.01, 2.22, 9.09], [5.77, 3.32, 9.92], [7.68, 0.01, 9.92], [1.92, 3.33, 9.91], [3.85, 0.01, 9.92], [0.0, 0.0, 12.26], [-1.92, 3.33, 12.26], [3.84, 0.0, 12.26], [1.92, 3.33, 12.26], [0.0, 4.44, 13.05], [1.92, 1.11, 13.05], [3.84, 4.44, 13.05], [5.76, 1.11, 13.05], [1.92, 1.11, 15.4], [0.0, 4.44, 15.4], [5.76, 1.11, 15.4], [3.84, 4.44, 15.4], [1.92, 5.55, 16.18], [3.84, 2.22, 16.18], [-1.92, 5.55, 16.18], [0.0, 2.22, 16.18], [3.84, 2.22, 18.54], [1.92, 5.55, 18.54], [0.0, 2.22, 18.54], [-1.92, 5.55, 18.54], [0.0, 0.0, 19.32], [-1.92, 3.33, 19.32], [3.84, 0.0, 19.32], [1.92, 3.33, 19.32], [-1.92, 3.33, 21.67], [0.0, 0.0, 21.67], [1.92, 3.33, 21.67], [3.84, 0.0, 21.67], [1.92, 1.11, 22.46], [0.0, 4.44, 22.46], [5.76, 1.11, 22.46], [3.84, 4.44, 22.46], [0.01, 4.46, 24.82], [1.89, 1.1, 24.82], [3.86, 4.42, 24.82], [5.76, 1.11, 24.8], [3.83, 2.18, 25.59], [1.96, 5.55, 25.59], [-0.03, 2.24, 25.59], [-1.92, 5.54, 25.62], [1.98, 5.58, 27.94], [3.85, 2.15, 27.94], [-1.92, 5.54, 27.99], [-0.06, 2.24, 27.94], [5.67, 3.33, 28.79], [0.04, 0.07, 28.8], [1.92, 3.32, 28.62], [0.04, 6.57, 28.79], [1.92, 3.32, 30.94], [5.77, 1.11, 44.6], [-0.64, 3.33, 43.7], [4.49, 3.33, 42.7], [-0.64, 3.33, 40.91], [4.48, 3.33, 39.93], [5.76, 1.11, 38.95], [4.48, 3.33, 37.14], [5.77, 1.11, 36.11], [-0.69, 3.33, 35.14], [5.76, 1.1, 33.26], [-0.42, 3.33, 32.32], [4.78, 3.33, 31.27], [1.92, 3.33, 44.6], [3.2, 5.55, 43.7], [0.64, 5.55, 42.7], [3.2, 5.55, 40.91], [0.64, 5.55, 39.93], [1.92, 3.33, 38.95], [0.64, 5.55, 37.14], [1.92, 3.33, 36.26], [3.23, 5.59, 35.14], [1.92, 3.32, 33.67], [3.09, 5.34, 32.31], [0.49, 5.8, 31.27], [-1.92, 5.55, 44.6], [3.2, 1.11, 43.7], [0.64, 1.11, 42.7], [3.2, 1.11, 40.91], [0.64, 1.11, 39.93], [-1.92, 5.55, 38.95], [0.64, 1.11, 37.14], [-1.92, 5.55, 36.12], [3.23, 1.07, 35.14], [-1.92, 5.54, 33.26], [3.08, 1.3, 32.32], [0.49, 0.85, 31.27]], "largest_force_eV_per_A": 0.018}, "notes_on_the_results": {"warnings": ["Alone, the slab of GaP has states deep in its gap, as a face that isn't fully reconstructed does. Its bare levels, the dipole and the work may therefore be far from a real surface's, and so may the line-up where the crystals hardly bond.", "Alone, the slab of GaP has rearranged, moving an atom of Ga by 2.5 Å. Its bare levels are that slab's, and the work is measured against it."]}, "run_times": ["structure search with the learned potential PET-MAD and D3 (100 atoms): 207 s on 16 vCPUs (AMD EPYC).", "r²SCAN+rVV10 potentials and edges of a bulk crystal in our DFT code (2 atoms): 3 s on 16 vCPUs (AMD EPYC).", "HSE06 band edges of a bulk crystal in our DFT code (2 atoms): 8 s on 16 vCPUs (Intel Xeon).", "r²SCAN+rVV10 relaxation of a slab in our DFT code, 5 runs (36 to 100 atoms): 77 to 381 s each on 16 vCPUs (AMD EPYC, Intel Xeon).", "r²SCAN+rVV10 single point of a slab in our DFT code, 2 runs (100 atoms): 128 to 273 s each on 60 vCPUs (AMD EPYC, Intel Xeon).", "r²SCAN+rVV10 single point of a slab in our DFT code, 3 runs (36 to 64 atoms): 70 to 108 s each on 16 vCPUs (AMD EPYC, Intel Xeon)."]}